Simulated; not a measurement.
{"series": "Diffusion of W in place of Ni, with one Ni vacancy, along grain boundaries of NiAl (CsCl type)", "what_changes": "the boundary", "about": "These values are gathered from the members' own records, and the series may have further members that aren't given here. A pair of members is compared in the methods that have both. The methods disagree on it if two put it in opposite orders, each by more than any stated margin, and it's otherwise too close to tell if one is within that margin. Signs are counted likewise. A percentage is null where the mean size is within the margin. Agreement between methods doesn't show that they're right.", "quantities": [{"quantity": "migration barrier in the easiest direction, in eV", "methods_and_checks": ["r²SCAN forms and saddles in the DFT code, from a learned potential's search, with the other methods as single points on those structures, scaled to their own lattices. They're at 0 K, with one defect in a small periodic cell. Each migration barrier counts from the lowest state in its own cell, so a boundary that binds the mover can have a higher one than the crystal and still carry more. A migration barrier leaves out the cost of forming the defect. Antisites weren't sought beside a guest, while one of the host's own defects stands for any small group that was found with that atom less or more. Too few measurements could be compared to pass or fail our migration barriers in conducting compounds. The mean error of r²SCAN was 1.56 eV for 3 loosely measured activation energies of guests in films of TiN (205% of their size, with all of ours too high). Such measurements disagree widely, and a film may have open gaps between its grains."], "members": [{"member": "Σ3 (112)[1-10] symmetric tilt boundary", "r²SCAN": 2.83, "PBEsol": 2.69, "RPBE": 2.45}, {"member": "Σ3 (111)[1-10] symmetric tilt boundary", "note": "For W in place of Ni, with one Ni vacancy, at the boundary: its route along [1-10] passes a form with an atom on another element's site, and such routes weren't sought systematically. At the boundary a lone Ni vacancy's lowest route passes through antisites in r²SCAN. Those weren't sought systematically beside the guest, so the guest's barrier may be too high, and its values don't compare with that vacancy's.", "r²SCAN": 2.7, "PBEsol": 2.54, "RPBE": 2.29}, {"member": "Σ5 (310)[001] symmetric tilt boundary", "note": "At the boundary a lone Ni vacancy's lowest route passes through antisites in r²SCAN. Those weren't sought systematically beside the guest, so the guest's barrier may be too high, and its values don't compare with that vacancy's.", "r²SCAN": 2.42, "PBEsol": 2.29, "RPBE": 2.16}], "agreement": {"margin": 0.05, "all methods": {"on_each_member's_sign": {"agree": 3, "disagree": 0}, "on_each_pair's_order": {"agree": 3, "disagree": 0}}, "PBEsol against r²SCAN": {"on_each_member's_sign": {"agree": 3, "disagree": 0}, "on_each_pair's_order": {"agree": 3, "disagree": 0}, "mean_difference": -0.143, "mean_absolute_difference_as_percent_of_the_mean_size": 5.4, "mean_absolute_difference_in_changes_between_members_as_percent_of_their_mean_size": 7.3}, "RPBE against r²SCAN": {"on_each_member's_sign": {"agree": 3, "disagree": 0}, "on_each_pair's_order": {"agree": 3, "disagree": 0}, "mean_difference": -0.35, "mean_absolute_difference_as_percent_of_the_mean_size": 13.2, "mean_absolute_difference_in_changes_between_members_as_percent_of_their_mean_size": 36.6}}}, {"quantity": "segregation energy of the lowest state, in eV (negative where it's bound)", "methods_and_checks": ["r²SCAN forms and saddles in the DFT code, from a learned potential's search, with the other methods as single points on those structures, scaled to their own lattices. They're at 0 K, with one defect in a small periodic cell. Each migration barrier counts from the lowest state in its own cell, so a boundary that binds the mover can have a higher one than the crystal and still carry more. A migration barrier leaves out the cost of forming the defect. Antisites weren't sought beside a guest, while one of the host's own defects stands for any small group that was found with that atom less or more. Too few measurements could be compared to pass or fail our migration barriers in conducting compounds. The mean error of r²SCAN was 1.56 eV for 3 loosely measured activation energies of guests in films of TiN (205% of their size, with all of ours too high). Such measurements disagree widely, and a film may have open gaps between its grains. The perfect crystal's energy, from which a segregation energy counts, is corrected to a cell of 432 sites, by r²SCAN's change there, in every method. "], "members": [{"member": "Σ3 (112)[1-10] symmetric tilt boundary", "r²SCAN": -0.51, "PBEsol": -0.51, "RPBE": -0.44}, {"member": "Σ3 (111)[1-10] symmetric tilt boundary", "note": "For W in place of Ni, with one Ni vacancy, at the boundary: its route along [1-10] passes a form with an atom on another element's site, and such routes weren't sought systematically. At the boundary a lone Ni vacancy's lowest route passes through antisites in r²SCAN. Those weren't sought systematically beside the guest, so the guest's barrier may be too high, and its values don't compare with that vacancy's.", "r²SCAN": -0.6, "PBEsol": -0.57, "RPBE": -0.49}, {"member": "Σ5 (310)[001] symmetric tilt boundary", "note": "At the boundary a lone Ni vacancy's lowest route passes through antisites in r²SCAN. Those weren't sought systematically beside the guest, so the guest's barrier may be too high, and its values don't compare with that vacancy's.", "r²SCAN": -1.32, "PBEsol": -1.2, "RPBE": -1.03}], "agreement": {"margin": 0.05, "all methods": {"on_each_member's_sign": {"agree": 3, "disagree": 0}, "on_each_pair's_order": {"agree": 2, "disagree": 0, "too_close_to_tell": 1}}, "PBEsol against r²SCAN": {"on_each_member's_sign": {"agree": 3, "disagree": 0}, "on_each_pair's_order": {"agree": 3, "disagree": 0}, "mean_difference": 0.05, "mean_absolute_difference_as_percent_of_the_mean_size": 6.2, "mean_absolute_difference_in_changes_between_members_as_percent_of_their_mean_size": 14.8}, "RPBE against r²SCAN": {"on_each_member's_sign": {"agree": 3, "disagree": 0}, "on_each_pair's_order": {"agree": 2, "disagree": 0, "too_close_to_tell": 1}, "mean_difference": 0.157, "mean_absolute_difference_as_percent_of_the_mean_size": 19.3, "mean_absolute_difference_in_changes_between_members_as_percent_of_their_mean_size": 27.2}}}, {"quantity": "migration barrier in the easiest direction less the perfect crystal's, in eV", "methods_and_checks": ["r²SCAN forms and saddles in the DFT code, from a learned potential's search, with the other methods as single points on those structures, scaled to their own lattices. They're at 0 K, with one defect in a small periodic cell. Each migration barrier counts from the lowest state in its own cell, so a boundary that binds the mover can have a higher one than the crystal and still carry more. A migration barrier leaves out the cost of forming the defect. Antisites weren't sought beside a guest, while one of the host's own defects stands for any small group that was found with that atom less or more. Too few measurements could be compared to pass or fail our migration barriers in conducting compounds. The mean error of r²SCAN was 1.56 eV for 3 loosely measured activation energies of guests in films of TiN (205% of their size, with all of ours too high). Such measurements disagree widely, and a film may have open gaps between its grains."], "members": [{"member": "Σ3 (112)[1-10] symmetric tilt boundary", "r²SCAN": 0.11, "PBEsol": 0.1, "RPBE": 0.12}, {"member": "Σ3 (111)[1-10] symmetric tilt boundary", "note": "For W in place of Ni, with one Ni vacancy, at the boundary: its route along [1-10] passes a form with an atom on another element's site, and such routes weren't sought systematically. At the boundary a lone Ni vacancy's lowest route passes through antisites in r²SCAN. Those weren't sought systematically beside the guest, so the guest's barrier may be too high, and its values don't compare with that vacancy's.", "r²SCAN": -0.02, "PBEsol": -0.04, "RPBE": -0.04}, {"member": "Σ5 (310)[001] symmetric tilt boundary", "note": "At the boundary a lone Ni vacancy's lowest route passes through antisites in r²SCAN. Those weren't sought systematically beside the guest, so the guest's barrier may be too high, and its values don't compare with that vacancy's.", "r²SCAN": -0.3, "PBEsol": -0.3, "RPBE": -0.17}], "agreement": {"margin": 0.05, "all methods": {"on_each_member's_sign": {"agree": 2, "disagree": 0, "too_close_to_tell": 1}, "on_each_pair's_order": {"agree": 3, "disagree": 0}}, "PBEsol against r²SCAN": {"on_each_member's_sign": {"agree": 2, "disagree": 0, "too_close_to_tell": 1}, "on_each_pair's_order": {"agree": 3, "disagree": 0}, "mean_difference": -0.01, "mean_absolute_difference_as_percent_of_the_mean_size": 7.0, "mean_absolute_difference_in_changes_between_members_as_percent_of_their_mean_size": 4.9}, "RPBE against r²SCAN": {"on_each_member's_sign": {"agree": 2, "disagree": 0, "too_close_to_tell": 1}, "on_each_pair's_order": {"agree": 3, "disagree": 0}, "mean_difference": 0.04, "mean_absolute_difference_as_percent_of_the_mean_size": 37.2, "mean_absolute_difference_in_changes_between_members_as_percent_of_their_mean_size": 36.6}}}, {"quantity": "activation energy of that mover's dilute flux in the easiest direction less the perfect crystal's, in eV (with the segregation energy counted)", "methods_and_checks": ["r²SCAN forms and saddles in the DFT code, from a learned potential's search, with the other methods as single points on those structures, scaled to their own lattices. They're at 0 K, with one defect in a small periodic cell. Each migration barrier counts from the lowest state in its own cell, so a boundary that binds the mover can have a higher one than the crystal and still carry more. A migration barrier leaves out the cost of forming the defect. Antisites weren't sought beside a guest, while one of the host's own defects stands for any small group that was found with that atom less or more. Too few measurements could be compared to pass or fail our migration barriers in conducting compounds. The mean error of r²SCAN was 1.56 eV for 3 loosely measured activation energies of guests in films of TiN (205% of their size, with all of ours too high). Such measurements disagree widely, and a film may have open gaps between its grains. The perfect crystal's energy, from which a segregation energy counts, is corrected to a cell of 432 sites, by r²SCAN's change there, in every method. "], "members": [{"member": "Σ3 (112)[1-10] symmetric tilt boundary", "r²SCAN": -0.4, "PBEsol": -0.41, "RPBE": -0.33}, {"member": "Σ3 (111)[1-10] symmetric tilt boundary", "note": "For W in place of Ni, with one Ni vacancy, at the boundary: its route along [1-10] passes a form with an atom on another element's site, and such routes weren't sought systematically. At the boundary a lone Ni vacancy's lowest route passes through antisites in r²SCAN. Those weren't sought systematically beside the guest, so the guest's barrier may be too high, and its values don't compare with that vacancy's.", "r²SCAN": -0.62, "PBEsol": -0.61, "RPBE": -0.53}, {"member": "Σ5 (310)[001] symmetric tilt boundary", "note": "At the boundary a lone Ni vacancy's lowest route passes through antisites in r²SCAN. Those weren't sought systematically beside the guest, so the guest's barrier may be too high, and its values don't compare with that vacancy's.", "r²SCAN": -1.62, "PBEsol": -1.5, "RPBE": -1.2}], "agreement": {"margin": 0.05, "all methods": {"on_each_member's_sign": {"agree": 3, "disagree": 0}, "on_each_pair's_order": {"agree": 3, "disagree": 0}}, "PBEsol against r²SCAN": {"on_each_member's_sign": {"agree": 3, "disagree": 0}, "on_each_pair's_order": {"agree": 3, "disagree": 0}, "mean_difference": 0.04, "mean_absolute_difference_as_percent_of_the_mean_size": 5.3, "mean_absolute_difference_in_changes_between_members_as_percent_of_their_mean_size": 10.7}, "RPBE against r²SCAN": {"on_each_member's_sign": {"agree": 3, "disagree": 0}, "on_each_pair's_order": {"agree": 3, "disagree": 0}, "mean_difference": 0.193, "mean_absolute_difference_as_percent_of_the_mean_size": 22.0, "mean_absolute_difference_in_changes_between_members_as_percent_of_their_mean_size": 28.7}}}]}